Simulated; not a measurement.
{"formula": "Cs3Ge2BO7", "space_group": "C2/c", "property": "band gap", "method": {"name": "HSE06, without phonons or spin–orbit coupling, but for the values that name the coupling", "program": "dft", "known_error": "In our tests on crystals other than halides to which it gave 4 to 6 eV, HSE06 missed 14 measured band gaps by 0.4 eV on average, nearly always too narrow, and 28 edges of absorption by as much, either way."}, "notes": ["Coordinates of k are in the reciprocal axes of the conventional cell."], "structure": {"cell": {"a": 9.716, "b": 16.52, "c": 7.386, "beta": 126.8}, "sites": [["Cs", "4e", 0, 0.0164, 0.25], ["Cs", "8f", 0.2111, 0.1926, 0.723], ["Ge", "8f", 0.1472, 0.408, 0.7224], ["B", "4e", 0, 0.4397, 0.25], ["O", "4e", 0, 0.6458, 0.25], ["O", "8f", 0.0832, 0.3847, 0.4482], ["O", "8f", 0.136, 0.4882, 0.2674], ["O", "8f", 0.1501, 0.1285, 0.08]], "relaxed_in": "r²SCAN", "starting_structure": "a guess, made by putting other elements into another crystal's structure, and relaxing or resizing it with learned potentials"}, "values": {"band_gap_eV": 5.57, "gap_type": "indirect", "valence_top_at": "zone-boundary point k = (0.5, 0.5, −0.5)", "conduction_bottom_at": "Γ", "least_direct_gap_eV": 5.6, "least_direct_gap_at": "Γ", "band_gap_with_spin_orbit_eV": 5.57}, "ground_state": {"method": "r²SCAN", "program": "dft", "energy_above_hull_meV_per_atom": 0, "band_gap_eV": 4.52, "magnetic_order": "none"}, "notes_on_the_results": {"notes": ["Spin–orbit coupling doesn't change the gap in r²SCAN on this structure, and so is taken not to change HSE06's."]}, "run_times": {"this_property": ["HSE06 single point with band energies (26 atoms, 12 k-points, bands at 3 k-points): 41 s on 16 vCPUs (Intel Xeon).", "r²SCAN+SOC single point with band energies (26 atoms, 3×3×3 k-mesh, with a search for the band edges over many further k-points): 13 s on 16 vCPUs (AMD EPYC).", "Together these used 14 vCPU-minutes.", "Of these, the runs added for a study of the band edges with spin–orbit coupling (methods run: r²SCAN+SOC) used 3.5 vCPU-minutes.", "A calculation may also rest on runs that weren't added for it."]}}